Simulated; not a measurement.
{"property": "nucleation of a metal on a surface: a small cluster, flat against heaped", "metal": "Mo", "atoms": 5, "substrate": "TiN(111), with a full layer of NH in the places of the next N", "series": ["Mo clusters on TiN(111), with a full layer of NH in the places of the next N, by the number of atoms", "Clusters of 5 atoms on TiN(111), with a full layer of NH in the places of the next N, by the metal", "Clusters of 5 Mo atoms, by the substrate"], "slab": "The slab was cut from the bulk crystal, with 7 atomic layers, of which 4 are Ti. The lowest 3 are held at the bulk's places. A held layer of O covers its back. Its cell has 120 atoms. The full, ordered layer is an idealised ending.", "method": "Plane-wave PAW DFT, with a dipole correction, a 3×3 k-mesh and 0.15 eV of Gaussian smearing, from which the energies are extrapolated to none. r²SCAN+rVV10 (cutoff 570 eV) chose the structures. RPBE (510 eV) and PBEsol (510 eV) relaxed those again wherever they give a value, with no wider search. All are on r²SCAN+rVV10's lattice. In the DFT code each final energy had a search for lower electronic states with collinear spins, which doesn't try every magnetic order. There is no spin–orbit, zero-point or thermal term, and no vibrations were calculated. The free atom is in each method's lowest state, which needn't be the real atom's.", "search": "The learned potentials PET-MAD-S v1.6.0 and PET-OMat-S v1.0.0 (with D3) and a third one relaxed 570 random, grown and altered starts, some of them as deep as the lone adatom, and any that split or came within 4.3 Å of its periodic image was dropped. r²SCAN+rVV10 at 450 eV on a 2×2 k-mesh shifted off Γ began to relax 25 of their low structures, and went on with 9, of which 6 had the full settings. A potential also chose some of the relaxations' steps, but every structure here ends on DFT's own forces (at most 0.06 eV/Å, or 0.08 in the other relaxed methods).", "definitions": "A cluster is heaped if an atom sits on top of others, or stands over 1.2 Å above one and clearly further from the slab, so an upright one counts. Any other is called flat, and can be tilted, puckered or even three-dimensional. Either may be a saddle. One under which a bond of the slab has parted counts apart, as reacted. Reactions, alloying and defects weren't searched for. But for their difference, the energies are of the lower of flat and heaped, and a positive binding is a gain.", "known_errors": "This method missed our own marks against measurements. In r²SCAN+rVV10, dimers' binding on metals had a median error of 47% (0.09 eV; always guessing the measured median gives 34%), too strong in 6 of 14, with the right sign in 10 of 11 changes over 0.1 eV. Lone atoms' binding, nearly all on metals, had a median error of 26% (0.53 eV; always guessing the measured median gives 15%), too strong in 21 of 26, with the right sign in 48 of 62 changes over 0.1 eV. Whether the flat cluster of six is the lower gave the observed wetting in 50 of 59 pairs, and wrongly said 'wets' in 9 and 'does not wet' in 0, while guessing that metals alone are wetted gets 50. No nitride, silica or passivated face was among these. A search of twice the effort from another seed, on 25 random pairs of this sort, ended over 0.1 eV lower for 8 of 129 structures and as much higher for 1 (by at most 1.2 eV, or 11% of that one's binding against free atoms). It found 6 forms that the first hadn't, and missed 3. With a denser mesh (and a metal one layer thicker) or a wider sheet, the binding per atom of 12 clusters of four against free atoms moved by at most 0.09 eV (2%). Heaped less flat moved by at most 0.11 eV (10% of its mean size), but for one case whose new search missed the lowest heap, by 2.0 eV.", "doubts": ["Some of these results are doubtful; see the notes after them."], "energies_eV": {"heaped less flat, for the whole cluster (positive if flat is lower)": {"r²SCAN+rVV10": -3.57, "RPBE": -4.0, "PBEsol": -3.95}, "binding per atom, against lone adatoms": {"r²SCAN+rVV10": 0.9, "RPBE": 0.92, "PBEsol": 0.7}, "binding of the last atom, against a lone adatom": {"r²SCAN+rVV10": 0.96, "RPBE": 1.11, "PBEsol": 0.44}, "energy per atom over the bulk metal": {"r²SCAN+rVV10": 2.51, "RPBE": 2.26, "PBEsol": 2.25}, "binding per atom, against free atoms": {"r²SCAN+rVV10": 3.48, "RPBE": 3.39, "PBEsol": 4.87}, "binding against two clusters, of 3 and 2 atoms": {"r²SCAN+rVV10": 2.51, "RPBE": 2.56, "PBEsol": 2.25}}, "agreement_on_the_sign": {"heaped less flat, for the whole cluster (positive if flat is lower)": "all 3 methods agree", "binding per atom, against lone adatoms": "all 3 methods agree"}, "reacted_over_the_lowest_intact_in_r²SCAN+rVV10_eV": -4.81, "structures_in_r²SCAN+rVV10": {"surface_cell_ang": [[10.35, 0.0], [-5.17, 8.96]], "flat": {"shape": "planar", "raised_atoms": 0, "distances_between_neighbours_ang": [2.08, 2.22, 2.39, 2.61, 2.66, 3.03], "each_atom's_nearest_in_the_slab_ang": ["N 2.02, N 2.07", "N 2.09, H 2.10, N 2.20", "N 2.11, N 2.28, H 2.32", "N 2.13, H 2.36, H 2.40", "N 2.13, H 2.36"], "heights_over_the_clean_slab's_highest_atom_but_H_ang": [1.4, 1.64, 1.7, 2.13, 2.18], "largest_move_of_a_slab_atom_but_H_ang": 0.33, "bader_charge_e": 2.5, "atoms'_Hirshfeld_moments_muB": [-0.5, -0.7, 0.3, 0.3, 0.7], "moment_of_the_cell_muB": 0.2, "work_function_eV": 3.66, "binding_within_the_cluster_lifted_off_and_frozen_eV": 8.79, "binding_of_that_frozen_cluster_to_the_slab_eV": 5.02, "distance_to_its_periodic_image_ang": 4.8, "atoms_from_its_middle_ang": ["Mo 2.98 -0.62 -0.41", "Mo -0.04 -0.70 -0.17", "Mo -1.91 1.13 -0.11", "Mo 1.61 0.96 0.32", "Mo -2.65 -0.76 0.37"], "nearest_slab_atoms_ang": ["N 1.52 -1.32 -1.60", "N 4.34 0.38 -1.61", "N -0.82 0.40 -1.76", "H 0.01 0.99 -1.41", "N 1.55 1.89 -1.59", "N -3.44 -1.19 -1.56", "N -3.40 1.89 -1.65", "H -4.22 -1.72 -1.12", "H 1.39 2.82 -1.18", "H 4.88 0.85 -0.88", "H 1.40 -2.33 -1.32", "H -0.96 -2.90 -0.77", "H -4.02 2.19 -0.90", "Ti 2.53 0.38 -2.79", "N -0.89 -2.63 -1.76", "H 4.24 -2.95 -0.77", "N 4.25 -2.61 -1.73", "H -0.74 3.47 -0.81", "Ti -0.08 -1.18 -2.97", "Ti -2.67 0.36 -2.87", "N -0.88 3.37 -1.82", "Ti 5.12 -1.13 -2.88", "Ti 2.58 -2.69 -2.97"]}, "heaped": {"shape": "three-dimensional", "raised_atoms": 2, "distances_between_neighbours_ang": [2.17, 2.33, 2.49, 2.52, 2.54, 2.57, 2.64, 2.87, 2.87], "each_atom's_nearest_in_the_slab_ang": ["N 2.11, N 2.11, N 2.24", "N 3.52", "N 2.08, N 2.13, N 2.17", "H 2.80, N 3.17", "N 2.08, N 2.14, N 2.17"], "heights_over_the_clean_slab's_highest_atom_but_H_ang": [1.14, 3.36, 1.26, 3.29, 1.26], "largest_move_of_a_slab_atom_but_H_ang": 0.74, "bader_charge_e": 2.02, "atoms'_Hirshfeld_moments_muB": [0.0, 0.0, 0.0, 0.0, 0.0], "moment_of_the_cell_muB": 0.0, "work_function_eV": 3.04, "binding_within_the_cluster_lifted_off_and_frozen_eV": 10.24, "binding_of_that_frozen_cluster_to_the_slab_eV": 7.15, "distance_to_its_periodic_image_ang": 7.8, "atoms_from_its_middle_ang": ["Mo 0.77 -1.38 -0.92", "Mo 0.43 -0.76 1.30", "Mo -1.44 -0.18 -0.80", "Mo -0.60 1.15 1.23", "Mo 0.84 1.16 -0.80"], "nearest_slab_atoms_ang": ["N -0.88 1.49 -1.91", "N -1.09 -2.13 -1.58", "N 2.35 -0.14 -1.58", "N -3.30 -0.18 -1.93", "N 1.77 2.76 -1.93", "N 1.77 -3.11 -1.94", "H -1.30 2.21 -1.27", "H -3.90 -0.07 -1.10", "H 1.99 3.33 -1.11", "H 2.05 -3.58 -1.08", "H -1.44 -2.86 -0.97", "H 3.17 -0.20 -0.97", "Ti 0.04 -0.11 -3.27", "Ti 2.70 -1.63 -3.10", "Ti 0.03 -3.18 -3.10", "Ti -2.51 -1.73 -3.10", "Ti 2.73 1.29 -3.10", "Ti 0.07 2.86 -3.19", "Ti -2.54 1.35 -3.19"]}, "reacted": {"shape": "planar", "distances_between_neighbours_ang": [2.55, 2.62, 2.67, 2.78, 2.83, 2.86, 2.97], "each_atom's_nearest_in_the_slab_ang": ["N 1.99, H 2.04, N 2.05, N 2.09, H 2.19", "H 1.91, N 1.97, N 2.07, N 2.13", "H 1.89, N 1.94, N 2.06, N 2.13", "H 1.91, H 1.94, N 1.98, N 2.09, N 2.15", "H 1.91, H 1.97, N 1.98, N 2.07, N 2.14"], "heights_over_the_clean_slab's_highest_atom_but_H_ang": [1.09, 1.1, 1.09, 1.18, 1.18], "slab_bonds_parted": {"H–N": 3}, "largest_move_of_a_slab_atom_but_H_ang": 0.84, "bader_charge_e": 5.35, "atoms'_Hirshfeld_moments_muB": [0.2, 0.3, 0.0, 0.0, 0.5], "moment_of_the_cell_muB": 1.3, "work_function_eV": 3.48, "distance_to_its_periodic_image_ang": 5.5, "atoms_from_its_middle_ang": ["Mo -0.57 -0.84 -0.04", "Mo -2.81 0.61 -0.02", "Mo 1.95 -2.13 -0.04", "Mo 1.99 0.41 0.05", "Mo -0.56 1.94 0.05"], "nearest_slab_atoms_ang": ["H 1.23 -0.90 1.21", "H 1.06 1.80 1.05", "H -1.35 0.57 1.21", "N 0.29 -2.43 -1.00", "N -2.32 2.26 -0.99", "N 0.37 0.59 -1.06", "N 3.51 -0.90 -0.55", "N -2.53 -1.38 -0.51", "N -4.72 0.65 -0.98", "N 2.89 -3.80 -0.96", "N 0.31 3.58 -1.02", "N 2.94 2.04 -0.99", "H 0.72 4.03 -0.19", "H -5.26 0.91 -0.15", "H 3.00 -4.37 -0.11", "H 3.13 2.66 -0.21", "H 4.31 -0.98 0.09", "H -2.98 -2.03 0.15", "Ti -1.39 0.65 -2.27", "Ti 1.20 -0.90 -2.29", "Ti -1.43 -2.36 -2.11", "Ti -3.90 -0.94 -2.12", "Ti 3.80 -2.34 -2.16", "Ti 3.81 0.54 -2.15", "Ti -3.93 2.16 -2.20", "Ti 1.13 -3.85 -2.21", "Ti 1.23 2.11 -2.25", "Ti -1.42 3.63 -2.20"]}}, "lone_adatom": {"binding_against_the_free_atom_eV": {"r²SCAN+rVV10": 2.57, "RPBE": 2.47, "PBEsol": 4.16}, "in_r²SCAN+rVV10": {"each_atom's_nearest_in_the_slab_ang": ["N 1.97, N 1.97, N 1.97"], "heights_over_the_clean_slab's_highest_atom_but_H_ang": [0.9], "largest_move_of_a_slab_atom_but_H_ang": 0.22, "bader_charge_e": 0.92, "atoms'_Hirshfeld_moments_muB": [0.0], "moment_of_the_cell_muB": 0.0, "work_function_eV": 2.52}}, "free_atom's_unpaired_electrons": {"r²SCAN+rVV10": 6.0, "RPBE": 6.0, "PBEsol": 6.0}, "bulk_metal_cohesive_energy_eV": {"r²SCAN+rVV10": 5.99, "RPBE": 5.65, "PBEsol": 7.12}, "clean_slab_in_r²SCAN+rVV10": {"work_function_eV": 2.51}, "other_runs": "Those of the lone adatom, the clean slab and the other references are in this pair's record of two atoms, and each smaller cluster's in its own.", "notes_on_the_results": {"doubts": ["With 1, 2, 3, 4 and 5 Mo a reacted structure lies lower in r²SCAN+rVV10, so the intact ones that the energies use are only metastable."]}, "run_times": ["relaxations with a learned potential, and not DFT, 4 runs (125 atoms): 2 to 44 s each on one shared H100.", "search for a cluster's structures on the learned potential PET-MAD-S v1.6.0 (125 atoms): 1,644 s on 8 vCPUs (AMD EPYC).", "search for a cluster's structures on the learned potential PET-OMat-S v1.0.0 (125 atoms): 1,024 s on 8 vCPUs (AMD EPYC).", "r²SCAN+rVV10 points of a first look at a cluster (first steps chosen on PET-MAD-S v1.6.0, corrected to them), in the DFT code, 5 runs (125 atoms): 180 to 314 s each on 16 vCPUs (AMD EPYC).", "r²SCAN+rVV10 points of a first look at a cluster (first steps chosen on PET-OMat-S v1.0.0, corrected to them), in the DFT code, 7 runs (125 atoms): 189 to 532 s each on 16 vCPUs (AMD EPYC).", "r²SCAN+rVV10 points of a first look at a cluster, in the DFT code, 9 runs (125 atoms): 138 to 307 s each on 16 vCPUs (AMD EPYC).", "r²SCAN+rVV10 points that relax a cluster (first steps chosen on PET-MAD-S v1.6.0, corrected to them), in the DFT code, 2 runs (125 atoms): 332 to 599 s each on 16 vCPUs (AMD EPYC).", "r²SCAN+rVV10 points that relax a cluster (first steps chosen on PET-OMat-S v1.0.0, corrected to them), in the DFT code (125 atoms): 315 s on 16 vCPUs (AMD EPYC).", "r²SCAN+rVV10 points that relax a cluster (first steps chosen on PET-MAD-S v1.6.0, corrected to them), in the DFT code, 2 runs (125 atoms): 112 to 118 s each on 8 vCPUs (AMD EPYC, Intel Xeon).", "r²SCAN+rVV10 points that relax a cluster, with the search for lower states (first steps chosen on PET-MAD-S v1.6.0, corrected to them), in the DFT code, 3 runs (125 atoms): 584 to 1,444 s each on 32 vCPUs (AMD EPYC, Intel Xeon).", "r²SCAN+rVV10 points that relax a cluster, with the search for lower states (first steps chosen on PET-OMat-S v1.0.0, corrected to them), in the DFT code (125 atoms): 1,374 s on 32 vCPUs (Intel Xeon).", "r²SCAN+rVV10 points that relax a cluster, with the search for lower states, in the DFT code (125 atoms): 3,645 s on 32 vCPUs (Intel Xeon).", "search for a cluster's structures at the lone adatom's depth, on the learned potential PET-MAD-S v1.6.0, 2 runs (125 atoms): 139 to 261 s each on 16 vCPUs (AMD EPYC, Intel Xeon).", "search for a cluster's structures at the lone adatom's depth, on the learned potential PET-OMat-S v1.0.0, 2 runs (125 atoms): 133 to 161 s each on 16 vCPUs (AMD EPYC, Intel Xeon).", "r²SCAN+rVV10 points of a first look at a cluster (first steps chosen on PET-MAD-S v1.6.0, corrected to them), in the DFT code, 3 runs (125 atoms): 25 to 57 s each on one H100.", "r²SCAN+rVV10 points of a first look at a cluster (first steps chosen on PET-OMat-S v1.0.0, corrected to them), in the DFT code (125 atoms): 58 s on one H100.", "r²SCAN+rVV10 points that relax a cluster (first steps chosen on PET-MAD-S v1.6.0, corrected to them), in the DFT code, 2 runs (125 atoms): 37 to 46 s each on one H100.", "r²SCAN+rVV10 points that relax a cluster (first steps chosen on PET-OMat-S v1.0.0, corrected to them), in the DFT code (125 atoms): 24 s on one H100.", "r²SCAN+rVV10 points that relax a cluster, with the search for lower states (first steps chosen on PET-MAD-S v1.6.0, corrected to them), in the DFT code (125 atoms): 85 s on one H100.", "RPBE points that relax a cluster, with the search for lower states (first steps chosen on PET-MAD-S v1.6.0, corrected to them), in the DFT code, 2 runs (125 atoms): 411 to 829 s each on 32 vCPUs (AMD EPYC).", "PBEsol points that relax a cluster, with the search for lower states (first steps chosen on PET-MAD-S v1.6.0, corrected to them), in the DFT code, 2 runs (125 atoms): 427 to 762 s each on 32 vCPUs (AMD EPYC).", "r²SCAN+rVV10 single points of a cluster lifted off its slab, with the search for lower states, in the DFT code, 2 runs (5 atoms): 249 to 343 s each on 8 vCPUs (AMD EPYC)."]}